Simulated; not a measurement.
{"formula": "Fr2U3S8", "space_group": "C2/m", "property": "magnetic ordering temperature, exchange couplings and magnons", "method": {"name": "r²SCAN+rVV10 fit to collinear orders' energies, with a classical Monte Carlo", "program": "The DFT code and UppASD 6.0.2", "known_error": "Our tests had too few crystals with such spins to give its error."}, "notes": ["These values belong to the calculated collinear order, which may well not be the real one, and another order would have others.", "The Curie–Weiss temperature is much rougher than an ordering temperature, and can have the wrong sign where couplings compete.", "An element's sites are numbered as they come in the structure.", "The remaining notes are on the crystal's structure and ground state.", "Nearly all the compounds of Fr from which the hull is built are copies of like elements' compounds, so a missing competing phase is likelier than usual.", "A partly filled 5f shell has several states in r²SCAN, and a calculation can end in one that is up to 0.1 eV per atom above the lowest, with another gap and another ranking of the magnetic orders.", "The ground state's moments on uranium are the spins alone, without the orbital moments that spin–orbit coupling brings. The real moments on uranium, and their order, may be quite different, or they may vanish.", "r²SCAN puts the filled 5f levels of uranium too high and the empty ones too low, so the real gap may be much wider than r²SCAN's.", "The ground state's two gaps alone don't show whether spin–orbit coupling has inverted the bands.", "r²SCAN+rVV10 can choose the wrong magnetic order, or give one to a crystal that really has none."], "caution": "Some of these results are doubtful; see the notes after them.", "structure": {"cell": {"a": 16.786, "b": 8.115, "c": 6.949, "beta": 107.43}, "sites": [["Fr", "4i", 0.2678, 0, 0.8325], ["U", "2a", 0, 0, 0], ["U", "4h", 0, 0.2587, 0.5], ["S", "4i", 0.0869, 0, 0.3932], ["S", "4i", 0.4031, 0, 0.5329], ["S", "8j", 0.0854, 0.2237, 0.883]], "relaxed_in": "r²SCAN+rVV10", "starting_structure": "a guess, made by putting other elements into another crystal's structure, with its cell estimated from like compounds, by learned potentials and a fit to DFT's volumes"}, "values": {"neel_temperature_K": null}, "ground_state": {"method": "r²SCAN+rVV10", "program": "dft", "energy_above_hull_meV_per_atom": 31, "magnetic_order": "antiferromagnetic"}, "notes_on_the_results": {"notes": ["Because of the f moments of U, none of the figures below is given as a value.", "The couplings are from the energies of collinear orders, with the relaxed crystal held. 15 runs were made, in cells of up to 26 atoms, of which 1 is left out, for moments that changed their sizes or directions. The k-meshes have 24 to 48 points.", "They are fitted to E = −Σ J e·e over pairs of unit vectors, so a positive J favours parallel spins. There are 7 couplings, out to 8.3 Å, which take in those of longer bonds. Of the couplings, 1 is too small to tell from none, and taken as none. The fit misses the energies by 0.10 meV per spin, where those energies span 62 meV per spin. The spins are U1 1.0 and U2 1.5 μB, by the orders' net moments. Spin–orbit coupling is left out, and the functional describes the f moments of U badly, so what follows may be far from the truth.", "The chief couplings in meV, each with the first atom's number of such neighbours and how their spins lie: U2–U2 +40.6 (1 at 3.92 Å, parallel), +6.4 (1 at 4.20 Å, parallel), −22.4 (2 at 6.95 Å, opposed); U1–U2 −1.8 (4 at 4.06 Å, half opposed), +1.0 (4 at 6.95 Å, half opposed); U1–U1 +44.1 (2 at 6.95 Å, opposed).", "All of one atom's couplings add up to: U1 −88.3, U2 +91.7 meV. In such a sum each counts as positive where it favours this order. In the model, parallel spins lie 1.4 meV per spin above this order, with the structure held.", "Cooled in UppASD, the model ends in a spiral or canted state, 29 meV per spin below this order. That gain is 65.0% of the cooled state's energy. In that state the U1–U2 pairs at 4.06 Å that are parallel in this order have a mean cosine of −0.04, and the U1–U1 pairs at 6.95 Å that are opposed in this order have a mean cosine of +1.00.", "In a classical Monte Carlo (UppASD) the cooled state orders at 106 K, against 355 K in mean field. That state isn't the collinear order that was calculated. In one direction its order has next to no stiffness, since its layers or chains are hardly coupled or since couplings cancel, and a lone layer or chain of such spins never quite orders. So the Monte Carlo's figure is only an estimate: the temperature at which the order spreads across the finite sample that was simulated, or across one of its layers. Whether and where the real crystal orders would depend on its anisotropy and on quantum fluctuations, which are left out. The Curie–Weiss temperature is +63 K for these classical spins.", "With the same couplings, quantum spins that all had one S would have mean-field and Curie–Weiss temperatures (S + 1)/S times as large as these classical ones. But the model's moments differ in size, and if the real spins do too, no such factor holds."]}, "run_times": {"this_property": ["r²SCAN+rVV10 single point, 15 runs (spin-polarised): from 49 s (13 atoms, 48 k-points) to 15 min (26 atoms, 30 k-points) on 16 vCPUs, summing to 78 min.", "UppASD, classical Heisenberg Monte Carlo temperature scan with the model's ground state (6 spins and 26 couplings per cell, supercells of some thousands of spins): 37 s on 16 vCPUs (Intel Xeon).", "Together these used 21 vCPU-hours."]}}